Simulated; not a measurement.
{"formula": "Ba6ZnGa3", "space_group": "P2_1/m", "property": "Bader charges", "method": {"name": "r²SCAN, with Bader's analysis of the density", "program": "our DFT code", "known_error": "In our tests on over 100 crystals, our DFT code's and VASP's mean charges of an element differed by 0.01 e in the median, and by about 0.3 e at most, in perchlorates, where our DFT code's match a calculation with all the electrons."}, "notes": ["Sites are numbered by element in the order of the structure's list, and are given only where an element's atoms differ by 0.05 e or more.", "A Bader charge is not an oxidation state: in a salt it's usually smaller, and in an alloy it also counts how the atoms share the space.", "Our own script averages the atoms' charges, and gives any maximum of the density on a bond between two like atoms of a non-metal or metalloid to those atoms.", "Electrons between the atoms, as in an electride, count as an atom's unless the density has a maximum there."], "caution": "The crystal's structure or ground state is in some doubt; see the notes after the results.", "structure": {"cell": {"a": 10.214, "b": 5.726, "c": 13.646, "beta": 112.65}, "sites": [["Ba", "2e", 0.0306, 0.25, 0.4139], ["Ba", "2e", 0.236, 0.25, 0.9883], ["Ba", "2e", 0.3846, 0.25, 0.369], ["Ba", "2e", 0.3569, 0.25, 0.6465], ["Ba", "2e", 0.6709, 0.25, 0.1714], ["Ba", "2e", 0.8316, 0.25, 0.8384], ["Zn", "2e", 0.5329, 0.25, 0.9079], ["Ga", "2e", 0.0493, 0.25, 0.7104], ["Ga", "2e", 0.7483, 0.25, 0.5397], ["Ga", "2e", 0.9966, 0.25, 0.1501]], "relaxed_in": "r²SCAN", "starting_structure": "a guess, made by putting other elements into a known structure and scaling its cell"}, "values": {"mean_charges_e": {"Ba": 0.93, "Zn": -1.41, "Ga": -1.39}, "charges_of_unlike_sites_e": {"Ba1": 0.98, "Ba2": 1.02, "Ba3": 0.87, "Ba4": 0.81, "Ba5": 0.91, "Ba6": 0.98, "Ga1": -1.09, "Ga2": -1.68, "Ga3": -1.39}, "mean_basin_volumes_Å3": {"Ba": 33.7, "Zn": 42.2, "Ga": 41.3}}, "ground_state": {"method": "r²SCAN", "program": "our DFT code", "energy_above_hull_meV_per_atom": 93, "magnetic_order": "none"}, "notes_on_the_results": {"notes": ["The remaining notes are on the crystal's structure and ground state.", "Started from a learned potential's guess instead, DFT relaxes the crystal into another form, with space group P2_1/m and 41.81 Å³ per atom, which is 21 meV per atom lower, and which the energy above the hull doesn't count."]}, "run_times": {"this_property": ["Our DFT code, r²SCAN single point with Bader charges (20 atoms, 120 k-points): 33 s on 16 vCPUs (AMD EPYC)."]}}